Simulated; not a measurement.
{"series": "Thermal ALD from Ti(N(CH3)2)2Cl2 and SiHCl3 and then H2", "what_changes": "the film or its face", "about": "These values are gathered from the members' own records, and the series may have further members that aren't given here. A pair of members is compared in the methods that have both. The methods disagree on it if two put it in opposite orders, each by more than any stated margin, and it's otherwise too close to tell if one is within that margin. Signs are counted likewise. A percentage is null where the mean size is within the margin. Agreement between methods doesn't show that they're right.", "quantities": [{"quantity": "the lowest temperature at which the precursor by itself goes on depositing its metal, or a carbide, nitride, oxide or phosphide of it, in K", "methods_and_checks": ["Our own mean-field simulations of thermal ALD on one face of the film, every 25 °C from 50 to 650 °C, with rate constants from plane-wave DFT: rev-vdW-DF2's structures and vibrations, and each functional's single points. Doses are 10 Pa of the precursor for 2 s and 100 Pa of each co-reactant for 10 s. optB88-vdW is close kin to rev-vdW-DF2, and RPBE has no dispersion, which can give a molecule a false barrier to landing. The model has only the film's own surface and buries free carbon only where a quantity says so, so it can miss the decomposition that ends a real window. It assumes that by-products never return, so that an uphill cycle can run, that a dose of Si or B limits itself, and that just one layer of a compound film can react in a cycle, and mixes freely. It also assumes that H and a co-reactant's own species don't crowd the precursor's, though in DFT's layers they do. Many windows rest on that, so a note gives rev-vdW-DF2's value with shared crowding where it differs. Each cycle has its own list of steps, whose choice can change a carbon-bearing precursor's growth hundreds of times, and decide whether there is any. A full layer can jam, since a step's products need their whole size in it, which can give a false lack of growth. Growth can be very sensitive to those sizes: making one residue 7% smaller cut one cycle's a hundredfold, and giving fragments that differ only in H their own sizes, in place of one, moved some onsets by over 200 K, in several functionals alike. Growth counts as the film's where it's near its composition, the precursor doesn't go on depositing with its residues, and no one foreign solid stays favoured, with over one atom a nm² of its foreign elements on the face, through all the doses (in unlimited growth, the precursor's) of the last cycle, or of most of the last ones where they swing. One usually is after some dose, so a real film may be impure. Growth doesn't count as self-limited where a longer dose of the precursor, or of a co-reactant with Al or Zn, was found to raise the deposit steeply, to several layers. All four functionals put every checked deposition from a halide, a carbonyl or RuO4 too far uphill, by about half of its enthalpy's mean size, so a lack of growth, or etching, may be false even where they agree. This model missed our pass mark against published processes (70% of each outcome right, and temperatures within 50 K, better than guessing their median and 75% in order). So did an earlier version, whose cases guided its changes. It ran at its own doses, on flat faces, and is fitted to no case, but wasn't built blind to any. Growth counted, self-limited or not, at any temperature that the paper tried, unless one foreign solid stayed favoured. The figures are rev-vdW-DF2's. Its new cases are too few for a pass. Of 6 processes that grew the metal, it grew it in 3, but all of those are just old cases with one more dose. In 6 that grew an oxide or a nitride, it grew no metal, but nothing else either. For 7 precursors, its temperatures of decomposition were a mean 219 K from the published ones (42% of the absolute temperature; +162 K with its sign), or 120 K (23%; +40 K) if their carbon can become graphite, against 85 K for guessing their median. Many of the published ones are only upper bounds, and one is disputed. On the old cases, which are no test of the changes, it grew the metal in 19 of the 24 that did (RPBE in 4, and rev-vdW-DF2 in 2 if every adsorbate crowds every other), and wrongly in 3 of the 11 that didn't. It was off by 78 K (16%; +58 K) in 18 lowest reported temperatures of growth, against 47 K for guessing, and by 267 K (50%; +255 K) in 8 of decomposition, or 126 K (24%; +37 K) with graphite, against 86 K. Temperatures outside 50 to 650 °C count as those ends, and without graphite 9 of the 15 precursors didn't decompose below 650 °C. Most of the processes that grew the metal burn the ligands of Ru, Rh or Ir, and none confirms the model's growth from a chloride, or of a silicide or an aluminide. The model also missed our pass mark on published processes for Co, Cu, Ni, Pt, W and four nitrides, with no silicide or aluminide among them. They were listed beforehand, but the model was then changed after runs on closely related cycles, and a few weren't calculated. In rev-vdW-DF2 it grew the metal in 13 of 15 that did (7 if every adsorbate crowds every other, and 4 in RPBE), though two of those were only a Cu precursor's own decomposition. The count stayed at 13 until more of nitrogen's steps were added, which made it 14, but that came after these results had been seen, so the gain is no test. It grew the metal in just 2 of 12 more that had been set aside as poorer tests. It grew a conducting nitride in 2 of 10 that did, and only from 450 °C. Of 28 that gave an oxide, another nitride or nothing, it wrongly grew the conductor in 11 (4 with that crowding), and nothing in 14. With O₂ or O₃ as the only co-reactant, all 12 processes of Co, Cu, Ni and W really gave oxides, but it gave the metal in 7. It was off by a mean 122 K (23% of the absolute temperature; +89 K with its sign) in 11 lowest reported temperatures of growth, most of all on the nitrides, against 79 K for guessing their median. In 11 temperatures of decomposition, many only bounds and none on Cu or Ni, it was off by 264 K (51%; +264 K), or 135 K (26%; +84 K) with graphite, against 66 K. Those figures count as 650 °C the 2 that didn't grow below that, and the 7 that didn't decompose (1 with graphite)."], "members": [{"member": "C49-TiSi₂(021)", "note": "No temperature can be given in RPBE. With shared crowding, 798 K. Any metal from the precursor by itself grows at this compound face's rates, though it would soon cover the face, so such growth may be false. The precursor's carbon has no sink in the model's main runs, so any that stays shuts the face, and limits the growth by assumption. A lack of deposition by the precursor alone, or a window's upper end, is therefore no sign that it's stable. In the other limit, if its carbon can also become graphite with no barrier, which may be too easy, the precursor alone first goes on depositing at 175 °C in rev-vdW-DF2. Only bare C atoms and chains become graphite, so any other fragments can jam the face, and delay that by over 100 K.", "rev-vdW-DF2": 548.0, "r²SCAN+rVV10": 598.0, "optB88-vdW": 548.0}, {"member": "C54-TiSi₂(111)", "note": "No temperature can be given in RPBE. Any metal from the precursor by itself grows at this compound face's rates, though it would soon cover the face, so such growth may be false. The precursor's carbon has no sink in the model's main runs, so any that stays shuts the face, and limits the growth by assumption. A lack of deposition by the precursor alone, or a window's upper end, is therefore no sign that it's stable. In the other limit, if its carbon can also become graphite with no barrier, which may be too easy, the precursor alone first goes on depositing at 225 °C in rev-vdW-DF2. Only bare C atoms and chains become graphite, so any other fragments can jam the face, and delay that by over 100 K. Near or below the simulated amounts of N*, DFT's layers rebuild the face or react, so their saturation is unsure, and a real face may go on reacting.", "rev-vdW-DF2": 523.0, "r²SCAN+rVV10": 573.0, "optB88-vdW": 548.0}, {"member": "C54-TiSi₂(131)", "note": "No temperature can be given in RPBE. With shared crowding, 823 K. Any metal from the precursor by itself grows at this compound face's rates, though it would soon cover the face, so such growth may be false. The precursor's carbon has no sink in the model's main runs, so any that stays shuts the face, and limits the growth by assumption. A lack of deposition by the precursor alone, or a window's upper end, is therefore no sign that it's stable. In the other limit, if its carbon can also become graphite with no barrier, which may be too easy, the precursor alone first goes on depositing at 500 °C in rev-vdW-DF2. Only bare C atoms and chains become graphite, so any other fragments can jam the face, and delay that by over 100 K.", "rev-vdW-DF2": 773.0, "r²SCAN+rVV10": 848.0, "optB88-vdW": 823.0}, {"member": "Ti₅Si₃(0001)", "note": "With shared crowding, 598 K. Any metal from the precursor by itself grows at this compound face's rates, though it would soon cover the face, so such growth may be false. The precursor's carbon has no sink in the model's main runs, so any that stays shuts the face, and limits the growth by assumption. A lack of deposition by the precursor alone, or a window's upper end, is therefore no sign that it's stable. In the other limit, if its carbon can also become graphite with no barrier, which may be too easy, the precursor alone first goes on depositing at 300 °C in rev-vdW-DF2. Only bare C atoms and chains become graphite, so any other fragments can jam the face, and delay that by over 100 K.", "rev-vdW-DF2": 573.0, "r²SCAN+rVV10": 623.0, "optB88-vdW": 598.0, "RPBE": 673.0}], "agreement": {"all methods but RPBE": {"on_each_member's_sign": {"agree": 4, "disagree": 0}, "on_each_pair's_order": {"agree": 4, "disagree": 0, "too_close_to_tell": 2}}, "all methods": {"on_each_member's_sign": {"agree": 4, "disagree": 0}, "on_each_pair's_order": {"agree": 4, "disagree": 0, "too_close_to_tell": 2}}, "r²SCAN+rVV10 against rev-vdW-DF2": {"on_each_member's_sign": {"agree": 4, "disagree": 0}, "on_each_pair's_order": {"agree": 4, "disagree": 0, "too_close_to_tell": 2}, "mean_difference": 56.2, "mean_absolute_difference_as_percent_of_the_mean_size": 9.3, "mean_absolute_difference_in_changes_between_members_as_percent_of_their_mean_size": 9.7}, "optB88-vdW against rev-vdW-DF2": {"on_each_member's_sign": {"agree": 4, "disagree": 0}, "on_each_pair's_order": {"agree": 4, "disagree": 0, "too_close_to_tell": 2}, "mean_absolute_difference_as_percent_of_the_mean_size": 4.1, "mean_absolute_difference_in_changes_between_members_as_percent_of_their_mean_size": 19.4}}}, {"quantity": "the lowest temperature at which one dose of the precursor by itself leaves a C atom a nm² in broken ligands, in K", "methods_and_checks": ["Our own mean-field simulations of thermal ALD on one face of the film, every 25 °C from 50 to 650 °C, with rate constants from plane-wave DFT: rev-vdW-DF2's structures and vibrations, and each functional's single points. Doses are 10 Pa of the precursor for 2 s and 100 Pa of each co-reactant for 10 s. optB88-vdW is close kin to rev-vdW-DF2, and RPBE has no dispersion, which can give a molecule a false barrier to landing. The model has only the film's own surface and buries free carbon only where a quantity says so, so it can miss the decomposition that ends a real window. It assumes that by-products never return, so that an uphill cycle can run, that a dose of Si or B limits itself, and that just one layer of a compound film can react in a cycle, and mixes freely. It also assumes that H and a co-reactant's own species don't crowd the precursor's, though in DFT's layers they do. Many windows rest on that, so a note gives rev-vdW-DF2's value with shared crowding where it differs. Each cycle has its own list of steps, whose choice can change a carbon-bearing precursor's growth hundreds of times, and decide whether there is any. A full layer can jam, since a step's products need their whole size in it, which can give a false lack of growth. Growth can be very sensitive to those sizes: making one residue 7% smaller cut one cycle's a hundredfold, and giving fragments that differ only in H their own sizes, in place of one, moved some onsets by over 200 K, in several functionals alike. Growth counts as the film's where it's near its composition, the precursor doesn't go on depositing with its residues, and no one foreign solid stays favoured, with over one atom a nm² of its foreign elements on the face, through all the doses (in unlimited growth, the precursor's) of the last cycle, or of most of the last ones where they swing. One usually is after some dose, so a real film may be impure. Growth doesn't count as self-limited where a longer dose of the precursor, or of a co-reactant with Al or Zn, was found to raise the deposit steeply, to several layers. All four functionals put every checked deposition from a halide, a carbonyl or RuO4 too far uphill, by about half of its enthalpy's mean size, so a lack of growth, or etching, may be false even where they agree. This model missed our pass mark against published processes (70% of each outcome right, and temperatures within 50 K, better than guessing their median and 75% in order). So did an earlier version, whose cases guided its changes. It ran at its own doses, on flat faces, and is fitted to no case, but wasn't built blind to any. Growth counted, self-limited or not, at any temperature that the paper tried, unless one foreign solid stayed favoured. The figures are rev-vdW-DF2's. Its new cases are too few for a pass. Of 6 processes that grew the metal, it grew it in 3, but all of those are just old cases with one more dose. In 6 that grew an oxide or a nitride, it grew no metal, but nothing else either. For 7 precursors, its temperatures of decomposition were a mean 219 K from the published ones (42% of the absolute temperature; +162 K with its sign), or 120 K (23%; +40 K) if their carbon can become graphite, against 85 K for guessing their median. Many of the published ones are only upper bounds, and one is disputed. On the old cases, which are no test of the changes, it grew the metal in 19 of the 24 that did (RPBE in 4, and rev-vdW-DF2 in 2 if every adsorbate crowds every other), and wrongly in 3 of the 11 that didn't. It was off by 78 K (16%; +58 K) in 18 lowest reported temperatures of growth, against 47 K for guessing, and by 267 K (50%; +255 K) in 8 of decomposition, or 126 K (24%; +37 K) with graphite, against 86 K. Temperatures outside 50 to 650 °C count as those ends, and without graphite 9 of the 15 precursors didn't decompose below 650 °C. Most of the processes that grew the metal burn the ligands of Ru, Rh or Ir, and none confirms the model's growth from a chloride, or of a silicide or an aluminide. The model also missed our pass mark on published processes for Co, Cu, Ni, Pt, W and four nitrides, with no silicide or aluminide among them. They were listed beforehand, but the model was then changed after runs on closely related cycles, and a few weren't calculated. In rev-vdW-DF2 it grew the metal in 13 of 15 that did (7 if every adsorbate crowds every other, and 4 in RPBE), though two of those were only a Cu precursor's own decomposition. The count stayed at 13 until more of nitrogen's steps were added, which made it 14, but that came after these results had been seen, so the gain is no test. It grew the metal in just 2 of 12 more that had been set aside as poorer tests. It grew a conducting nitride in 2 of 10 that did, and only from 450 °C. Of 28 that gave an oxide, another nitride or nothing, it wrongly grew the conductor in 11 (4 with that crowding), and nothing in 14. With O₂ or O₃ as the only co-reactant, all 12 processes of Co, Cu, Ni and W really gave oxides, but it gave the metal in 7. It was off by a mean 122 K (23% of the absolute temperature; +89 K with its sign) in 11 lowest reported temperatures of growth, most of all on the nitrides, against 79 K for guessing their median. In 11 temperatures of decomposition, many only bounds and none on Cu or Ni, it was off by 264 K (51%; +264 K), or 135 K (26%; +84 K) with graphite, against 66 K. Those figures count as 650 °C the 2 that didn't grow below that, and the 7 that didn't decompose (1 with graphite)."], "members": [{"member": "C49-TiSi₂(021)", "note": "None up to 923 K in RPBE. Perhaps lower in rev-vdW-DF2, r²SCAN+rVV10 and optB88-vdW. Any metal from the precursor by itself grows at this compound face's rates, though it would soon cover the face, so such growth may be false. The precursor's carbon has no sink in the model's main runs, so any that stays shuts the face, and limits the growth by assumption. A lack of deposition by the precursor alone, or a window's upper end, is therefore no sign that it's stable. In the other limit, if its carbon can also become graphite with no barrier, which may be too easy, the precursor alone first goes on depositing at 175 °C in rev-vdW-DF2. Only bare C atoms and chains become graphite, so any other fragments can jam the face, and delay that by over 100 K.", "rev-vdW-DF2": 323.0, "r²SCAN+rVV10": 323.0, "optB88-vdW": 323.0}, {"member": "C54-TiSi₂(111)", "note": "None up to 923 K in RPBE. With shared crowding, 398 K. Any metal from the precursor by itself grows at this compound face's rates, though it would soon cover the face, so such growth may be false. The precursor's carbon has no sink in the model's main runs, so any that stays shuts the face, and limits the growth by assumption. A lack of deposition by the precursor alone, or a window's upper end, is therefore no sign that it's stable. In the other limit, if its carbon can also become graphite with no barrier, which may be too easy, the precursor alone first goes on depositing at 225 °C in rev-vdW-DF2. Only bare C atoms and chains become graphite, so any other fragments can jam the face, and delay that by over 100 K. Near or below the simulated amounts of N*, DFT's layers rebuild the face or react, so their saturation is unsure, and a real face may go on reacting.", "rev-vdW-DF2": 373.0, "r²SCAN+rVV10": 423.0, "optB88-vdW": 423.0}, {"member": "C54-TiSi₂(131)", "note": "Perhaps lower in rev-vdW-DF2, r²SCAN+rVV10, optB88-vdW and RPBE. Any metal from the precursor by itself grows at this compound face's rates, though it would soon cover the face, so such growth may be false. The precursor's carbon has no sink in the model's main runs, so any that stays shuts the face, and limits the growth by assumption. A lack of deposition by the precursor alone, or a window's upper end, is therefore no sign that it's stable. In the other limit, if its carbon can also become graphite with no barrier, which may be too easy, the precursor alone first goes on depositing at 500 °C in rev-vdW-DF2. Only bare C atoms and chains become graphite, so any other fragments can jam the face, and delay that by over 100 K.", "rev-vdW-DF2": 323.0, "r²SCAN+rVV10": 323.0, "optB88-vdW": 323.0, "RPBE": 323.0}, {"member": "Ti₅Si₃(0001)", "note": "Perhaps lower in rev-vdW-DF2, r²SCAN+rVV10, optB88-vdW and RPBE. Any metal from the precursor by itself grows at this compound face's rates, though it would soon cover the face, so such growth may be false. The precursor's carbon has no sink in the model's main runs, so any that stays shuts the face, and limits the growth by assumption. A lack of deposition by the precursor alone, or a window's upper end, is therefore no sign that it's stable. In the other limit, if its carbon can also become graphite with no barrier, which may be too easy, the precursor alone first goes on depositing at 300 °C in rev-vdW-DF2. Only bare C atoms and chains become graphite, so any other fragments can jam the face, and delay that by over 100 K.", "rev-vdW-DF2": 323.0, "r²SCAN+rVV10": 323.0, "optB88-vdW": 323.0, "RPBE": 323.0}], "agreement": {"all methods but RPBE": {"on_each_member's_sign": {"agree": 4, "disagree": 0}, "on_each_pair's_order": {"agree": 3, "disagree": 0, "too_close_to_tell": 3}}, "all methods": {"on_each_member's_sign": {"agree": 4, "disagree": 0}, "on_each_pair's_order": {"agree": 3, "disagree": 0, "too_close_to_tell": 3}}, "r²SCAN+rVV10 against rev-vdW-DF2": {"on_each_member's_sign": {"agree": 4, "disagree": 0}, "on_each_pair's_order": {"agree": 3, "disagree": 0, "too_close_to_tell": 3}, "mean_difference": 12.5, "mean_absolute_difference_as_percent_of_the_mean_size": 3.7, "mean_absolute_difference_in_changes_between_members_as_percent_of_their_mean_size": null}, "optB88-vdW against rev-vdW-DF2": {"on_each_member's_sign": {"agree": 4, "disagree": 0}, "on_each_pair's_order": {"agree": 3, "disagree": 0, "too_close_to_tell": 3}, "mean_difference": 12.5, "mean_absolute_difference_as_percent_of_the_mean_size": 3.7, "mean_absolute_difference_in_changes_between_members_as_percent_of_their_mean_size": null}, "RPBE against rev-vdW-DF2": {"on_each_member's_sign": {"agree": 2, "disagree": 0}, "on_each_pair's_order": {"agree": 0, "disagree": 0, "too_close_to_tell": 1}, "mean_difference": 0.0, "mean_absolute_difference_as_percent_of_the_mean_size": 0.0, "mean_absolute_difference_in_changes_between_members_as_percent_of_their_mean_size": null}}}, {"quantity": "the lowest temperature at which the precursor by itself goes on depositing if its carbon can also become graphite with no barrier, in K", "methods_and_checks": ["Our own mean-field simulations of thermal ALD on one face of the film, every 25 °C from 50 to 650 °C, with rate constants from plane-wave DFT: rev-vdW-DF2's structures and vibrations, and each functional's single points. Doses are 10 Pa of the precursor for 2 s and 100 Pa of each co-reactant for 10 s. optB88-vdW is close kin to rev-vdW-DF2, and RPBE has no dispersion, which can give a molecule a false barrier to landing. The model has only the film's own surface and buries free carbon only where a quantity says so, so it can miss the decomposition that ends a real window. It assumes that by-products never return, so that an uphill cycle can run, that a dose of Si or B limits itself, and that just one layer of a compound film can react in a cycle, and mixes freely. It also assumes that H and a co-reactant's own species don't crowd the precursor's, though in DFT's layers they do. Many windows rest on that, so a note gives rev-vdW-DF2's value with shared crowding where it differs. Each cycle has its own list of steps, whose choice can change a carbon-bearing precursor's growth hundreds of times, and decide whether there is any. A full layer can jam, since a step's products need their whole size in it, which can give a false lack of growth. Growth can be very sensitive to those sizes: making one residue 7% smaller cut one cycle's a hundredfold, and giving fragments that differ only in H their own sizes, in place of one, moved some onsets by over 200 K, in several functionals alike. Growth counts as the film's where it's near its composition, the precursor doesn't go on depositing with its residues, and no one foreign solid stays favoured, with over one atom a nm² of its foreign elements on the face, through all the doses (in unlimited growth, the precursor's) of the last cycle, or of most of the last ones where they swing. One usually is after some dose, so a real film may be impure. Growth doesn't count as self-limited where a longer dose of the precursor, or of a co-reactant with Al or Zn, was found to raise the deposit steeply, to several layers. All four functionals put every checked deposition from a halide, a carbonyl or RuO4 too far uphill, by about half of its enthalpy's mean size, so a lack of growth, or etching, may be false even where they agree. This model missed our pass mark against published processes (70% of each outcome right, and temperatures within 50 K, better than guessing their median and 75% in order). So did an earlier version, whose cases guided its changes. It ran at its own doses, on flat faces, and is fitted to no case, but wasn't built blind to any. Growth counted, self-limited or not, at any temperature that the paper tried, unless one foreign solid stayed favoured. The figures are rev-vdW-DF2's. Its new cases are too few for a pass. Of 6 processes that grew the metal, it grew it in 3, but all of those are just old cases with one more dose. In 6 that grew an oxide or a nitride, it grew no metal, but nothing else either. For 7 precursors, its temperatures of decomposition were a mean 219 K from the published ones (42% of the absolute temperature; +162 K with its sign), or 120 K (23%; +40 K) if their carbon can become graphite, against 85 K for guessing their median. Many of the published ones are only upper bounds, and one is disputed. On the old cases, which are no test of the changes, it grew the metal in 19 of the 24 that did (RPBE in 4, and rev-vdW-DF2 in 2 if every adsorbate crowds every other), and wrongly in 3 of the 11 that didn't. It was off by 78 K (16%; +58 K) in 18 lowest reported temperatures of growth, against 47 K for guessing, and by 267 K (50%; +255 K) in 8 of decomposition, or 126 K (24%; +37 K) with graphite, against 86 K. Temperatures outside 50 to 650 °C count as those ends, and without graphite 9 of the 15 precursors didn't decompose below 650 °C. Most of the processes that grew the metal burn the ligands of Ru, Rh or Ir, and none confirms the model's growth from a chloride, or of a silicide or an aluminide. The model also missed our pass mark on published processes for Co, Cu, Ni, Pt, W and four nitrides, with no silicide or aluminide among them. They were listed beforehand, but the model was then changed after runs on closely related cycles, and a few weren't calculated. In rev-vdW-DF2 it grew the metal in 13 of 15 that did (7 if every adsorbate crowds every other, and 4 in RPBE), though two of those were only a Cu precursor's own decomposition. The count stayed at 13 until more of nitrogen's steps were added, which made it 14, but that came after these results had been seen, so the gain is no test. It grew the metal in just 2 of 12 more that had been set aside as poorer tests. It grew a conducting nitride in 2 of 10 that did, and only from 450 °C. Of 28 that gave an oxide, another nitride or nothing, it wrongly grew the conductor in 11 (4 with that crowding), and nothing in 14. With O₂ or O₃ as the only co-reactant, all 12 processes of Co, Cu, Ni and W really gave oxides, but it gave the metal in 7. It was off by a mean 122 K (23% of the absolute temperature; +89 K with its sign) in 11 lowest reported temperatures of growth, most of all on the nitrides, against 79 K for guessing their median. In 11 temperatures of decomposition, many only bounds and none on Cu or Ni, it was off by 264 K (51%; +264 K), or 135 K (26%; +84 K) with graphite, against 66 K. Those figures count as 650 °C the 2 that didn't grow below that, and the 7 that didn't decompose (1 with graphite)."], "members": [{"member": "C49-TiSi₂(021)", "note": "No temperature can be given in RPBE. With shared crowding, 798 K. Any metal from the precursor by itself grows at this compound face's rates, though it would soon cover the face, so such growth may be false. The precursor's carbon has no sink in the model's main runs, so any that stays shuts the face, and limits the growth by assumption. A lack of deposition by the precursor alone, or a window's upper end, is therefore no sign that it's stable. In the other limit, if its carbon can also become graphite with no barrier, which may be too easy, the precursor alone first goes on depositing at 175 °C in rev-vdW-DF2. Only bare C atoms and chains become graphite, so any other fragments can jam the face, and delay that by over 100 K.", "rev-vdW-DF2": 448.0, "r²SCAN+rVV10": 548.0, "optB88-vdW": 523.0}, {"member": "C54-TiSi₂(111)", "note": "No temperature can be given in RPBE. Any metal from the precursor by itself grows at this compound face's rates, though it would soon cover the face, so such growth may be false. The precursor's carbon has no sink in the model's main runs, so any that stays shuts the face, and limits the growth by assumption. A lack of deposition by the precursor alone, or a window's upper end, is therefore no sign that it's stable. In the other limit, if its carbon can also become graphite with no barrier, which may be too easy, the precursor alone first goes on depositing at 225 °C in rev-vdW-DF2. Only bare C atoms and chains become graphite, so any other fragments can jam the face, and delay that by over 100 K. Near or below the simulated amounts of N*, DFT's layers rebuild the face or react, so their saturation is unsure, and a real face may go on reacting.", "rev-vdW-DF2": 498.0, "r²SCAN+rVV10": 523.0, "optB88-vdW": 498.0}, {"member": "C54-TiSi₂(131)", "note": "No temperature can be given in RPBE. With shared crowding, 823 K. Any metal from the precursor by itself grows at this compound face's rates, though it would soon cover the face, so such growth may be false. The precursor's carbon has no sink in the model's main runs, so any that stays shuts the face, and limits the growth by assumption. A lack of deposition by the precursor alone, or a window's upper end, is therefore no sign that it's stable. In the other limit, if its carbon can also become graphite with no barrier, which may be too easy, the precursor alone first goes on depositing at 500 °C in rev-vdW-DF2. Only bare C atoms and chains become graphite, so any other fragments can jam the face, and delay that by over 100 K.", "rev-vdW-DF2": 773.0, "r²SCAN+rVV10": 773.0, "optB88-vdW": 823.0}, {"member": "Ti₅Si₃(0001)", "note": "With shared crowding, 598 K. Any metal from the precursor by itself grows at this compound face's rates, though it would soon cover the face, so such growth may be false. The precursor's carbon has no sink in the model's main runs, so any that stays shuts the face, and limits the growth by assumption. A lack of deposition by the precursor alone, or a window's upper end, is therefore no sign that it's stable. In the other limit, if its carbon can also become graphite with no barrier, which may be too easy, the precursor alone first goes on depositing at 300 °C in rev-vdW-DF2. Only bare C atoms and chains become graphite, so any other fragments can jam the face, and delay that by over 100 K.", "rev-vdW-DF2": 573.0, "r²SCAN+rVV10": 623.0, "optB88-vdW": 598.0, "RPBE": 673.0}], "agreement": {"all methods but RPBE": {"on_each_member's_sign": {"agree": 4, "disagree": 0}, "on_each_pair's_order": {"agree": 5, "disagree": 0, "too_close_to_tell": 1}}, "all methods": {"on_each_member's_sign": {"agree": 4, "disagree": 0}, "on_each_pair's_order": {"agree": 5, "disagree": 0, "too_close_to_tell": 1}}, "r²SCAN+rVV10 against rev-vdW-DF2": {"on_each_member's_sign": {"agree": 4, "disagree": 0}, "on_each_pair's_order": {"agree": 5, "disagree": 0, "too_close_to_tell": 1}, "mean_difference": 43.8, "mean_absolute_difference_as_percent_of_the_mean_size": 7.6, "mean_absolute_difference_in_changes_between_members_as_percent_of_their_mean_size": 31.0}, "optB88-vdW against rev-vdW-DF2": {"on_each_member's_sign": {"agree": 4, "disagree": 0}, "on_each_pair's_order": {"agree": 5, "disagree": 0, "too_close_to_tell": 1}, "mean_difference": 37.5, "mean_absolute_difference_as_percent_of_the_mean_size": 6.5, "mean_absolute_difference_in_changes_between_members_as_percent_of_their_mean_size": 23.8}}}, {"quantity": "the width of the film's window of self-limited growth up to 400 °C, in K (25 for each temperature in it)", "methods_and_checks": ["Our own mean-field simulations of thermal ALD on one face of the film, every 25 °C from 50 to 650 °C, with rate constants from plane-wave DFT: rev-vdW-DF2's structures and vibrations, and each functional's single points. Doses are 10 Pa of the precursor for 2 s and 100 Pa of each co-reactant for 10 s. optB88-vdW is close kin to rev-vdW-DF2, and RPBE has no dispersion, which can give a molecule a false barrier to landing. The model has only the film's own surface and buries free carbon only where a quantity says so, so it can miss the decomposition that ends a real window. It assumes that by-products never return, so that an uphill cycle can run, that a dose of Si or B limits itself, and that just one layer of a compound film can react in a cycle, and mixes freely. It also assumes that H and a co-reactant's own species don't crowd the precursor's, though in DFT's layers they do. Many windows rest on that, so a note gives rev-vdW-DF2's value with shared crowding where it differs. Each cycle has its own list of steps, whose choice can change a carbon-bearing precursor's growth hundreds of times, and decide whether there is any. A full layer can jam, since a step's products need their whole size in it, which can give a false lack of growth. Growth can be very sensitive to those sizes: making one residue 7% smaller cut one cycle's a hundredfold, and giving fragments that differ only in H their own sizes, in place of one, moved some onsets by over 200 K, in several functionals alike. Growth counts as the film's where it's near its composition, the precursor doesn't go on depositing with its residues, and no one foreign solid stays favoured, with over one atom a nm² of its foreign elements on the face, through all the doses (in unlimited growth, the precursor's) of the last cycle, or of most of the last ones where they swing. One usually is after some dose, so a real film may be impure. Growth doesn't count as self-limited where a longer dose of the precursor, or of a co-reactant with Al or Zn, was found to raise the deposit steeply, to several layers. All four functionals put every checked deposition from a halide, a carbonyl or RuO4 too far uphill, by about half of its enthalpy's mean size, so a lack of growth, or etching, may be false even where they agree. This model missed our pass mark against published processes (70% of each outcome right, and temperatures within 50 K, better than guessing their median and 75% in order). So did an earlier version, whose cases guided its changes. It ran at its own doses, on flat faces, and is fitted to no case, but wasn't built blind to any. Growth counted, self-limited or not, at any temperature that the paper tried, unless one foreign solid stayed favoured. The figures are rev-vdW-DF2's. Its new cases are too few for a pass. Of 6 processes that grew the metal, it grew it in 3, but all of those are just old cases with one more dose. In 6 that grew an oxide or a nitride, it grew no metal, but nothing else either. For 7 precursors, its temperatures of decomposition were a mean 219 K from the published ones (42% of the absolute temperature; +162 K with its sign), or 120 K (23%; +40 K) if their carbon can become graphite, against 85 K for guessing their median. Many of the published ones are only upper bounds, and one is disputed. On the old cases, which are no test of the changes, it grew the metal in 19 of the 24 that did (RPBE in 4, and rev-vdW-DF2 in 2 if every adsorbate crowds every other), and wrongly in 3 of the 11 that didn't. It was off by 78 K (16%; +58 K) in 18 lowest reported temperatures of growth, against 47 K for guessing, and by 267 K (50%; +255 K) in 8 of decomposition, or 126 K (24%; +37 K) with graphite, against 86 K. Temperatures outside 50 to 650 °C count as those ends, and without graphite 9 of the 15 precursors didn't decompose below 650 °C. Most of the processes that grew the metal burn the ligands of Ru, Rh or Ir, and none confirms the model's growth from a chloride, or of a silicide or an aluminide. The model also missed our pass mark on published processes for Co, Cu, Ni, Pt, W and four nitrides, with no silicide or aluminide among them. They were listed beforehand, but the model was then changed after runs on closely related cycles, and a few weren't calculated. In rev-vdW-DF2 it grew the metal in 13 of 15 that did (7 if every adsorbate crowds every other, and 4 in RPBE), though two of those were only a Cu precursor's own decomposition. The count stayed at 13 until more of nitrogen's steps were added, which made it 14, but that came after these results had been seen, so the gain is no test. It grew the metal in just 2 of 12 more that had been set aside as poorer tests. It grew a conducting nitride in 2 of 10 that did, and only from 450 °C. Of 28 that gave an oxide, another nitride or nothing, it wrongly grew the conductor in 11 (4 with that crowding), and nothing in 14. With O₂ or O₃ as the only co-reactant, all 12 processes of Co, Cu, Ni and W really gave oxides, but it gave the metal in 7. It was off by a mean 122 K (23% of the absolute temperature; +89 K with its sign) in 11 lowest reported temperatures of growth, most of all on the nitrides, against 79 K for guessing their median. In 11 temperatures of decomposition, many only bounds and none on Cu or Ni, it was off by 264 K (51%; +264 K), or 135 K (26%; +84 K) with graphite, against 66 K. Those figures count as 650 °C the 2 that didn't grow below that, and the 7 that didn't decompose (1 with graphite)."], "members": [{"member": "C49-TiSi₂(021)", "note": "With shared crowding, 25 K. Any metal from the precursor by itself grows at this compound face's rates, though it would soon cover the face, so such growth may be false. The precursor's carbon has no sink in the model's main runs, so any that stays shuts the face, and limits the growth by assumption. A lack of deposition by the precursor alone, or a window's upper end, is therefore no sign that it's stable. In the other limit, if its carbon can also become graphite with no barrier, which may be too easy, the precursor alone first goes on depositing at 175 °C in rev-vdW-DF2. Only bare C atoms and chains become graphite, so any other fragments can jam the face, and delay that by over 100 K. Up to 400 °C the film is etched as TiCl4 in only some functionals (400 °C in rev-vdW-DF2), so that may be their error.", "rev-vdW-DF2": 0.0, "r²SCAN+rVV10": 0.0, "optB88-vdW": 0.0, "RPBE": 0.0}, {"member": "C54-TiSi₂(111)", "note": "Any metal from the precursor by itself grows at this compound face's rates, though it would soon cover the face, so such growth may be false. The precursor's carbon has no sink in the model's main runs, so any that stays shuts the face, and limits the growth by assumption. A lack of deposition by the precursor alone, or a window's upper end, is therefore no sign that it's stable. In the other limit, if its carbon can also become graphite with no barrier, which may be too easy, the precursor alone first goes on depositing at 225 °C in rev-vdW-DF2. Only bare C atoms and chains become graphite, so any other fragments can jam the face, and delay that by over 100 K. In rev-vdW-DF2 at 125 to 175 and 250 to 400 °C a dose converts or removes nearly all of the main solid in the one layer within reach, so with a deeper reach it might go on. Near or below the simulated amounts of N* and Si*, DFT's layers rebuild the face or react, so their saturation is unsure, and a real face may go on reacting.", "rev-vdW-DF2": 0.0, "r²SCAN+rVV10": 0.0, "optB88-vdW": 0.0, "RPBE": 0.0}, {"member": "C54-TiSi₂(131)", "note": "Any metal from the precursor by itself grows at this compound face's rates, though it would soon cover the face, so such growth may be false. The precursor's carbon has no sink in the model's main runs, so any that stays shuts the face, and limits the growth by assumption. A lack of deposition by the precursor alone, or a window's upper end, is therefore no sign that it's stable. In the other limit, if its carbon can also become graphite with no barrier, which may be too easy, the precursor alone first goes on depositing at 500 °C in rev-vdW-DF2. Only bare C atoms and chains become graphite, so any other fragments can jam the face, and delay that by over 100 K. Up to 400 °C the film is etched as TiCl4 in only some functionals (350 to 400 °C in rev-vdW-DF2; 325 to 400 °C in optB88-vdW), so that may be their error.", "rev-vdW-DF2": 0.0, "r²SCAN+rVV10": 0.0, "optB88-vdW": 0.0, "RPBE": 0.0}, {"member": "Ti₅Si₃(0001)", "note": "Any metal from the precursor by itself grows at this compound face's rates, though it would soon cover the face, so such growth may be false. The precursor's carbon has no sink in the model's main runs, so any that stays shuts the face, and limits the growth by assumption. A lack of deposition by the precursor alone, or a window's upper end, is therefore no sign that it's stable. In the other limit, if its carbon can also become graphite with no barrier, which may be too easy, the precursor alone first goes on depositing at 300 °C in rev-vdW-DF2. Only bare C atoms and chains become graphite, so any other fragments can jam the face, and delay that by over 100 K. In rev-vdW-DF2 at 275 to 400 °C a dose converts or removes nearly all of the main solid in the one layer within reach, so with a deeper reach it might go on.", "rev-vdW-DF2": 0.0, "r²SCAN+rVV10": 0.0, "optB88-vdW": 0.0, "RPBE": 0.0}], "agreement": {"all methods but RPBE": {"on_each_member's_sign": {"agree": 0, "disagree": 0, "too_close_to_tell": 4}, "on_each_pair's_order": {"agree": 0, "disagree": 0, "too_close_to_tell": 6}}, "all methods": {"on_each_member's_sign": {"agree": 0, "disagree": 0, "too_close_to_tell": 4}, "on_each_pair's_order": {"agree": 0, "disagree": 0, "too_close_to_tell": 6}}, "r²SCAN+rVV10 against rev-vdW-DF2": {"on_each_member's_sign": {"agree": 0, "disagree": 0, "too_close_to_tell": 4}, "on_each_pair's_order": {"agree": 0, "disagree": 0, "too_close_to_tell": 6}, "mean_difference": 0.0, "mean_absolute_difference_as_percent_of_the_mean_size": null, "mean_absolute_difference_in_changes_between_members_as_percent_of_their_mean_size": null}, "optB88-vdW against rev-vdW-DF2": {"on_each_member's_sign": {"agree": 0, "disagree": 0, "too_close_to_tell": 4}, "on_each_pair's_order": {"agree": 0, "disagree": 0, "too_close_to_tell": 6}, "mean_difference": 0.0, "mean_absolute_difference_as_percent_of_the_mean_size": null, "mean_absolute_difference_in_changes_between_members_as_percent_of_their_mean_size": null}, "RPBE against rev-vdW-DF2": {"on_each_member's_sign": {"agree": 0, "disagree": 0, "too_close_to_tell": 4}, "on_each_pair's_order": {"agree": 0, "disagree": 0, "too_close_to_tell": 6}, "mean_difference": 0.0, "mean_absolute_difference_as_percent_of_the_mean_size": null, "mean_absolute_difference_in_changes_between_members_as_percent_of_their_mean_size": null}}}]}